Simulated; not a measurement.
{"formula": "SrAg2F8", "space_group": "I-4", "property": "orbital make-up of the electronic states", "method": {"name": "r²SCAN, with Löwdin's projections of the states", "program": "our DFT code", "known_error": "In our tests on 61 crystals, our DFT code and VASP agreed within 0.05 eV on a centre and 1 point on a share nine times in ten, but another choice of orbitals often changes a share by 10 to 60% of itself, and typically moves a centre by 0.1 eV, or by 0.3 for an early metal's d and 0.7 for a metal's p."}, "notes": ["Our DFT code projects the states on free atoms' orbitals, made orthogonal by Löwdin's method, and our own script averages over energy, so counts and shares are approximate.", "A shell's centre is the mean energy of the middle 80% of its filled states, over all its element's atoms, and its marks are the means around their 10% and 90% points. Its count includes its share of the bonds, so a formally empty shell has one too.", "What a shell has below the lowest energy that is counted, as in the 2s bands of N, O and F, is left out, so its count can be short.", "Energies are from the valence-band top, and states are counted down to −12 eV. A shell may have gaps between its marks, so its centre is a mean and needn't be a level. Weight in a distant band can pull a mark far out, and the centre too.", "The shares of the highest filled and the lowest empty state are means over any states that are degenerate with them. Those within 0.3 eV can differ, since a flatter band nearby can outweigh that state.", "The rest of the states lies in shells that aren't named, such as most elements' outer s, or in no orbital, as between the atoms. Most metals' empty p shells aren't projected on, so their neighbours' counts and shares take in part of that weight.", "The empty d shell of Sr is projected on for the shares, and not for the counts.", "The d shell of Sr is wide enough to take in part of the neighbours' states, so its weight in the filled states can be too high.", "The remaining notes are on the crystal's structure and ground state.", "In our tests on oxides and fluorides of Cu or Ag that is beyond divalent, the gap in r²SCAN was typically 45 to 65% narrower than HSE06's, which may itself be too wide."], "values": {"filled_shells": {"Ag 4d": {"electrons_per_atom": 8.9, "centre_eV": -2.78, "lower_mark_eV": -5.0, "upper_mark_eV": -0.2}, "F 2p": {"electrons_per_atom": 5.6, "centre_eV": -1.84, "lower_mark_eV": -4.3, "upper_mark_eV": -0.3}}, "shares_within_0.3_eV_of_the_valence_band_top_percent": {"F 2p": 67, "Ag 4d": 31, "the rest": 1}, "shares_within_0.3_eV_of_the_conduction_band_bottom_percent": {"F 2p": 53, "Ag 4d": 43, "Sr 4d": 1, "the rest": 3}, "shares_of_the_highest_filled_state_percent": {"F 2p": 65, "Ag 4d": 33, "the rest": 2}, "shares_of_the_lowest_empty_state_percent": {"F 2p": 51, "Ag 4d": 45, "Sr 4d": 1, "the rest": 3}}, "structure": {"cell": {"a": 9.477, "c": 7.019}, "sites": [["Ag", "8g", 0.1615, 0.2213, 0.618], ["Sr", "2a", 0, 0, 0], ["Sr", "2c", 0, 0.5, 0.25], ["F", "8g", 0.0217, 0.8359, 0.7089], ["F", "8g", 0.0435, 0.7674, 0.2894], ["F", "8g", 0.0939, 0.4021, 0.5458], ["F", "8g", 0.1557, 0.233, 0.014]], "relaxed_in": "r²SCAN", "starting_structure": "a guess, made by putting other elements into another crystal's structure, and relaxing or resizing it with learned potentials"}, "ground_state": {"method": "r²SCAN", "program": "our DFT code", "energy_above_hull_meV_per_atom": 0, "magnetic_order": "none"}, "run_times": {"this_property": ["Our DFT code, r²SCAN single point with density of states, 2 runs (22 atoms, 5×5×5 k-mesh, 10×10×10 k-mesh for the density of states): 65 to 71 s each on 16 vCPUs (AMD EPYC).", "Of these, the runs added for the analysis of the shells (methods run: r²SCAN) used 19 vCPU-minutes.", "Of these, the runs added for the analysis of the band edges (methods run: r²SCAN) used 17 vCPU-minutes.", "A calculation may also rest on runs that weren't added for it."]}}